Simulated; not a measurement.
{"what": "One Ar atom of 50 eV hits bare monoclinic HfO₂(-111), along the normal, as an ion from a plasma would", "aimed_at": "a point 0.1 Å from the highest atom, which is O", "series": "Other records change one of the energy, the projectile, the angle, the aim and the surface.", "method": "Born–Oppenheimer dynamics on r²SCAN forces from plane-wave PAW DFT in VASP, at a cutoff of 400 eV, with the PAW files O_GW_new, Hf_sv_GW and Ar_GW, the Γ point, Gaussian smearing of 0.08 eV and no dipole correction. Our script moved the atoms by velocity Verlet, with a varying time step. The slab was relaxed in r²SCAN, to forces of 0.03 eV/Å, and starts at rest, with no thermal or zero-point motion. The Ar arrives as a neutral atom with 50 eV far from the surface, and stands for an ion that has been neutralised on its way in. The atoms at the slab's back are on weak springs, with friction and a mass of at least 16 daltons, so that they take up the shock as a deep solid would. Atoms over 4.6 Å to the side of the first contact have a weaker friction, which takes up what would have spread sideways, unless the projectile has touched them or they're off their sites. Spin-polarised states are tried as atoms come loose. They're also tried every 70 steps while a bond is broken. If a trial's state is lower, and the atom or group that gains the moment is loose, that gets the difference back as motion, having been pulled back by too high a state. Otherwise the difference is lost. Whatever comes clear of the slab is taken out of the cell, and its energy is corrected for the rest of its way by calculating it and the slab apart. The run ends 60 fs after the last atom had 1 eV or was on its way out, or at a limit of time or steps. It goes on for up to 510 fs after the hardest collision while a halogen, or a projectile heavier than He, is driven in and most of the energy is potential, since it may then rebound. If a bond has changed, an atom other than H is over 2 Å from its place, or the slab has gained or lost an atom, it's then relaxed with its back held, which is a sudden quench.", "surface": "The slab was cut from the bulk crystal, with 3 trilayers, of which the lowest is held. Its back is bare and relaxed. For this impact it was thickened by 3.2 Å of its crystal. The cell is Hf₄₈O₉₆, over 131 Å², and 12.0 Å thick. Here only 27 atoms count as its back, and the rest are free.", "known_errors": "This is one trajectory, and no yield or mean. The first collision changes smoothly with the aim and the energy, but what leaves and what damage stays can change wholly with a shift of a few tenths of an Å, as a real surface's vibrations would bring. The surface is undamaged, where one under a plasma is soon disordered. The electrons stay in their ground state, so an ion's neutralisation energy and any heating of the electrons are left out. Along the part of its path that lies no more than 1 Å outside the slab, Lindhard and Scharff's formula puts the projectile's loss to them at 0.7 eV (1% of its energy), which is only a rough guide for so slow an atom, and ignores the slab's gap, which should lessen it. The usual cells' sizes and frictions were tested with the learned potential NEP89 and a ZBL repulsion, on 780 impacts of Ar at 25 to 75 eV on 13 surfaces, against cells of about 800 to 1,500 atoms, which for the amorphous ones were wider but no deeper. The projectile's fate was the same in 97%, and the energy that it kept differed by a mean 0.4% of the impact's. Where either cell lost an atom off its top, both lost as many in about 70%. The counts of broken bonds differed by 28% of their mean. This sort of impact hasn't been checked against measurements.", "depths": "Depths count down from the host's top, which is the highest atom of its own elements in the slab at rest, outside any loose molecule, and are negative above that. Bonds are judged by distance.", "first_atoms_near_the_line_of_flight_in_r²SCAN": [{"atom": "O", "depth_Å": 0.0, "off_the_line_by_Å": 0.1, "bonded_to": "2 Hf", "its_shortest_bond_Å": 1.97, "Bader_charge_e": -1.19}, {"atom": "Hf", "depth_Å": 0.9, "off_the_line_by_Å": 1.82, "bonded_to": "6 O", "its_shortest_bond_Å": 1.97, "Bader_charge_e": 2.62}, {"atom": "Hf", "depth_Å": 1.43, "off_the_line_by_Å": 1.31, "bonded_to": "7 O", "its_shortest_bond_Å": 1.97, "Bader_charge_e": 2.62}, {"atom": "O", "depth_Å": 2.5, "off_the_line_by_Å": 0.69, "bonded_to": "3 Hf", "its_shortest_bond_Å": 2.0, "Bader_charge_e": -1.28}], "outcome_in_r²SCAN": "The Ar is reflected, and keeps 1.39 eV (2.8% of its energy). Nothing else leaves within 302 fs. Once relaxed, atoms of the slab that have moved by over 1 Å: 3 O (the deepest began 2.5 Å beneath the host's top), of which 2 took a like atom's place. The furthest move is 2.80 Å. Bonds between its remaining atoms that are broken: 3 Hf–O. New ones: 4 Hf–O (2.06 to 2.51 Å).", "the_trajectory_in_r²SCAN": {"fs": 302, "steps": 159, "the_projectile's_greatest_depth_Å": 0.05, "its_closest_approaches_Å": {"Hf": 2.13, "O": 1.3}, "falls_to_a_lower_electronic_state": ["0.06 eV at 71 fs"], "what_came_clear": [{"what": "Ar", "through": "the top", "clear_after_fs": 189, "kinetic_energy_far_away_eV": 1.39, "degrees_from_the_normal": 22, "turned_by_degrees": 158, "cost_of_the_rest_of_its_way_when_taken_out_eV": 0.02}], "greatest_kinetic_energy_of_one_of_the_slab's_atoms_eV": {"O": {"in_the_trajectory": 20.25, "from_a_head-on_collision_of_two_free_atoms": 40.84}, "Hf": {"in_the_trajectory": 4.82, "from_a_head-on_collision_of_two_free_atoms": 29.89}}, "where_the_energy_is_at_the_end_eV": {"the_motion_of_all_that_left": 1.39, "the_motion_of_all_that_stayed": 16.12, "potential_energy": 19.19, "taken_up_by_friction": 13.84, "lost_in_changes_of_electronic_state": 0.06, "lost_by_the_total's_error": -0.58}, "some_steps": {"columns": ["fs", "the projectile's depth, Å", "its kinetic energy, eV", "its nearest atom, Å", "the slab's kinetic energy, eV", "the potential energy, eV"], "rows": [[0.8, -3.32, 50.0, "O 3.32", 0.0, -0.01], [5.0, -2.67, 49.84, "O 2.67", 0.0, 0.16], [9.2, -2.02, 48.04, "O 2.03", 0.04, 1.89], [13.6, -1.38, 37.33, "O 1.49", 1.65, 11.0], [19.2, -0.75, 17.44, "O 1.31", 10.49, 22.08], [20.4, -0.65, 14.0, "O 1.35", 12.78, 23.24], [30.8, -0.14, 2.15, "Hf 2.15", 24.07, 23.67], [61.9, -0.09, 0.82, "O 2.54", 27.0, 22.15], [90.6, -0.61, 1.18, "O 2.83", 18.5, 29.19], [115.9, -1.18, 1.39, "O 3.23", 19.18, 27.19], [163.7, -2.35, 1.43, "O 3.94", 18.14, 25.66], [189.3, -2.97, 1.41, "O 4.08", 20.25, 21.88], [230.4, null, null, null, 21.39, 18.09], [272.3, null, null, null, 16.87, 20.17]]}}, "the_hardest_collision": {"about": "The step with the greatest force on the projectile, before anything had left. Its potential energy counts from the slab at rest and the projectile far away, and is a single point in each method on r²SCAN's structures.", "fs": 20.4, "depth_Å": -0.65, "nearest_atom": "O", "distance_Å": 1.35, "r²SCAN_force_eV_per_Å": 34.6, "the_projectile's_kinetic_energy_eV": 14.0, "potential_energy_eV": {"r²SCAN": 23.24, "r²SCAN+rVV10": 23.03, "PBEsol": 22.05, "RPBE": 23.82}, "the_methods'_spread": "1.77 eV, which is 4% of the impact's energy"}, "afterwards": {"about": "The slab was relaxed in r²SCAN to forces of 0.05 eV/Å, which can leave a few tenths of an eV of strain. The lasting energy is that of this slab, and of each atom or group that was taken out, relaxed and at rest, over the untouched slab's and the free projectile's. The other methods' are single points on r²SCAN's structures.", "lasting_energy_eV (negative is downhill)": {"r²SCAN": 1.41, "r²SCAN+rVV10": 1.42, "PBEsol": 1.24, "RPBE": 1.19}, "methods_on_its_sign": "they agree", "starting_places_with_no_like_atom_within_1_Å": "1 O", "the_furthest_moves_of_over_1_Å": ["O from -0.68 0.08 -2.50 to -3.35 0.92 -2.34", "O from -0.09 -0.04 0.00 to -0.68 -0.07 -2.33", "O from -3.45 0.94 -2.18 to -4.03 0.86 -0.01"]}, "starting_structure": {"about": "36 atoms at and beneath the first contact, relaxed in r²SCAN. All places are in Cartesian Å, with x and y from the aim, and z from the host's top. The line of flight crosses x = y = 0 at z = 0.00.", "cell": [[11.87, 0.0, 0.0], [-4.945, 11.033, 0.0], [0.0, 0.0, 26.0]], "r²SCAN_gap_on_these_k-points_eV": 4.42, "atoms": ["O -0.09 -0.04 0.00", "O 2.85 -0.95 -0.44", "O -2.75 2.73 -0.44", "O -2.82 -1.03 -0.56", "O 3.44 2.65 -0.56", "Hf -1.61 0.84 -0.90", "Hf 3.99 -2.84 -0.90", "O -0.33 2.51 -0.96", "O -0.99 -4.84 -0.96", "O -0.20 -2.52 -1.17", "O 0.46 4.84 -1.17", "Hf -2.22 -3.09 -1.18", "Hf 4.04 0.58 -1.18", "Hf -1.56 4.26 -1.18", "Hf 1.00 -0.85 -1.43", "Hf 1.59 3.05 -1.48", "Hf 0.93 -4.31 -1.48", "Hf -4.68 -0.63 -1.48", "O 2.01 1.04 -1.97", "O -4.26 -2.64 -1.97", "O 2.15 -2.73 -2.18", "O -3.45 0.94 -2.18", "O -0.68 0.08 -2.50", "O -2.17 -3.45 -3.14", "O 4.10 0.22 -3.14", "O -1.51 3.90 -3.14", "O 1.20 2.98 -3.54", "O 1.34 -0.81 -3.76", "Hf 2.35 1.11 -4.08", "O -2.65 -0.95 -4.22", "Hf 1.85 -2.78 -4.30", "Hf -0.70 -0.36 -4.49", "O -1.83 1.46 -4.62", "Hf -0.56 3.04 -4.77", "O -0.22 -2.37 -5.07", "O 0.59 1.21 -5.28"]}, "run_times": ["r²SCAN relaxation in VASP (144 atoms): 2,528 s on 32 vCPUs (Intel Xeon).", "single points of a free atom or molecule in VASP, in several spin states (r²SCAN) (1 atoms): 32 s on 16 vCPUs (AMD EPYC).", "a leg of a r²SCAN trajectory in VASP, 4 runs (145 atoms): 1,916 to 7,328 s each on 32 vCPUs (AMD EPYC).", "single points in VASP (r²SCAN, r²SCAN+rVV10, PBEsol, RPBE), 3 runs (144 to 145 atoms): 441 to 1,541 s each on 32 vCPUs (AMD EPYC, Intel Xeon).", "single points of a free atom or molecule in VASP, in several spin states (r²SCAN, r²SCAN+rVV10, PBEsol, RPBE) (1 atoms): 54 s on 16 vCPUs (AMD EPYC).", "r²SCAN relaxation in VASP, after an impact (144 atoms): 2,633 s on 32 vCPUs (AMD EPYC).", "r²SCAN single point in VASP, with Bader's charges by critic2 (144 atoms): 340 s on 32 vCPUs (Intel Xeon)."]}